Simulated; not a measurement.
{"series": "Adsorption of compounds of Mo on aminated monoclinic HfO₂(001), with 3.8 bridging NH₂ and 3.8 bridging OH per nm², beyond DFT", "what_changes": "the ligands", "about": "These values are gathered from the members' own records, and the series may have further members that aren't given here. A pair of members is compared in the methods that have both. The methods disagree on it if two put it in opposite orders, each by more than any stated margin, and it's otherwise too close to tell if one is within that margin. Signs are counted likewise. A percentage is null where the mean size is within the margin. Agreement between methods doesn't show that they're right.", "quantities": [{"quantity": "adsorption energy, in eV", "methods_and_checks": ["Plane-wave PAW DFT, with one adsorbate in a periodic slab's cell. A learned potential proposed the poses, r²SCAN+rVV10 relaxed the best, and the other functionals took its lowest structure, which they relaxed again on metals and left as it was elsewhere, so another form may be lower in them. Each value is for the lowest structure found in which the adsorbate stays whole, counted from the clean slab and the free adsorbate, and is negative for binding. A member that reacted in every start, or in effect in its lowest structure, is missing. Reactions weren't searched for and no barrier was calculated, so a member with no remark on a lower product may be only metastable too. Members can also differ in their cell, as each one's coverage shows, and unlike surfaces in their slab's thickness and in how fully they're ended. The methods beyond DFT are single points on r²SCAN+rVV10's structures. The RPA takes the whole slab and PBEsol's orbitals, and rSE adds renormalised single excitations. A CCSD(T)-corrected value is RPA+rSE's on the slab, or failing that r²SCAN+rVV10's, plus CCSD(T)'s difference from it on a capped cluster."], "members": [{"member": "MoO2Cl2", "note": "0.9 per nm²; Mo bonded to the surface's O at 1.98 Å, hydrogen-bonded; counted from a metastable form of the clean slab; in r²SCAN+rVV10 its class is unchecked against measurements; in RPA+rSE its class is unchecked against measurements", "RPA+rSE": -2.05, "RPA": -1.7, "r²SCAN+rVV10": -1.93, "rev-vdW-DF2": -1.52, "RPBE-D3": -1.47, "HSE06-D3": -2.14, "ωB97M-V": -2.01}, {"member": "MoF6", "note": "0.9 per nm²; Mo bonded to the surface's O at 1.87 Å, hydrogen-bonded; counted from a metastable form of the clean slab; the search also met a lower product of a reaction, at -2.68 eV in r²SCAN+rVV10; in r²SCAN+rVV10 its class is unchecked against measurements; in RPA+rSE its class is unchecked against measurements", "RPA+rSE": -1.27, "RPA": -1.13, "r²SCAN+rVV10": -1.45, "rev-vdW-DF2": -0.88, "RPBE-D3": -0.54, "HSE06-D3": -1.27, "ωB97M-V": -1.39}, {"member": "Mo(CO)6", "note": "0.9 per nm²; O partly bonded to the surface's Hf at 3.02 Å; counted from a metastable form of the clean slab; in r²SCAN+rVV10 its class is unchecked against measurements; in RPA+rSE its class is unchecked against measurements", "RPA+rSE": -0.62, "RPA": -0.49, "r²SCAN+rVV10": -0.64, "rev-vdW-DF2": -0.43, "RPBE-D3": -0.54, "HSE06-D3": -0.76, "ωB97M-V": -0.7}], "agreement": {"margin": 0.05, "all methods": {"on_each_member's_sign": {"agree": 3, "disagree": 0}, "on_each_pair's_order": {"agree": 2, "disagree": 0, "too_close_to_tell": 1}}, "RPA against RPA+rSE": {"on_each_member's_sign": {"agree": 3, "disagree": 0}, "on_each_pair's_order": {"agree": 3, "disagree": 0}, "mean_difference": 0.207, "mean_absolute_difference_as_percent_of_the_mean_size": 15.7, "mean_absolute_difference_in_changes_between_members_as_percent_of_their_mean_size": 15.4}, "r²SCAN+rVV10 against RPA+rSE": {"on_each_member's_sign": {"agree": 3, "disagree": 0}, "on_each_pair's_order": {"agree": 3, "disagree": 0}, "mean_difference": -0.0267, "mean_absolute_difference_as_percent_of_the_mean_size": 8.1, "mean_absolute_difference_in_changes_between_members_as_percent_of_their_mean_size": 21.0}, "rev-vdW-DF2 against RPA+rSE": {"on_each_member's_sign": {"agree": 3, "disagree": 0}, "on_each_pair's_order": {"agree": 3, "disagree": 0}, "mean_difference": 0.37, "mean_absolute_difference_as_percent_of_the_mean_size": 28.2, "mean_absolute_difference_in_changes_between_members_as_percent_of_their_mean_size": 23.8}, "RPBE-D3 against RPA+rSE": {"on_each_member's_sign": {"agree": 3, "disagree": 0}, "on_each_pair's_order": {"agree": 2, "disagree": 0, "too_close_to_tell": 1}, "mean_difference": 0.463, "mean_absolute_difference_as_percent_of_the_mean_size": 35.3, "mean_absolute_difference_in_changes_between_members_as_percent_of_their_mean_size": 45.5}, "HSE06-D3 against RPA+rSE": {"on_each_member's_sign": {"agree": 3, "disagree": 0}, "on_each_pair's_order": {"agree": 3, "disagree": 0}, "mean_difference": -0.0767, "mean_absolute_difference_as_percent_of_the_mean_size": 5.8, "mean_absolute_difference_in_changes_between_members_as_percent_of_their_mean_size": 9.8}, "ωB97M-V against RPA+rSE": {"on_each_member's_sign": {"agree": 3, "disagree": 0}, "on_each_pair's_order": {"agree": 3, "disagree": 0}, "mean_difference": -0.0533, "mean_absolute_difference_as_percent_of_the_mean_size": 6.1, "mean_absolute_difference_in_changes_between_members_as_percent_of_their_mean_size": 11.2}}}]}